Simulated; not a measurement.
{"formula": "Fr4ZnSb2", "space_group": "R-3m", "property": "relaxed structure and formation energy", "method": {"name": "r²SCAN+rVV10", "program": "dft", "known_error": "On compounds with a large volume per atom in our tests, it missed measured formation enthalpies by 0.06 eV per atom and volumes by 1.7% on average."}, "notes": ["The values with spin–orbit coupling rest on a further run, with no atom moved. All the others leave it out.", "The hull is built from a list of measured and predicted phases of these elements, in the same method. Most of those were relaxed by a learned potential and then loosely by DFT, which in a few left the potential's cell as it was.", "A label such as Fr1 counts that element's sites, in the structure's order.", "Our list of phases has no other structure of this formula, so none was compared.", "Nearly all the compounds of Fr from which the hull is built are copies of like elements' compounds, so a missing competing phase is likelier than usual.", "Francium has no stable isotope, so this crystal is radioactive.", "Without spin–orbit coupling, a narrow gap in r²SCAN+rVV10 of a compound of Sb, Te, Hg or Tl can be too wide as well as too narrow."], "structure": {"cell": {"a": 6.528, "c": 30.432}, "sites": [["Fr", "6c", 0, 0, 0.2082], ["Fr", "6c", 0, 0, 0.3693], ["Zn", "3a", 0, 0, 0], ["Sb", "6c", 0, 0, 0.0812]], "relaxed_in": "r²SCAN+rVV10", "before_relaxation": {"source": "a guess, made by putting other elements into a structure that a learned potential had relaxed, and scaling its cell", "space_group": "R-3m", "cell": {"a": 6.656, "c": 31.331}, "sites": [["Fr", "6c", 0, 0, 0.2096], ["Fr", "6c", 0, 0, 0.3791], ["Zn", "3a", 0, 0, 0], ["Sb", "6c", 0, 0, 0.0844]]}}, "values": {"formation_energy_eV_per_atom": -0.527, "energy_above_hull_meV_per_atom": 0, "band_gap_eV": 0.78, "gap_is_direct": false, "least_direct_gap_eV": 1.06, "density_g_per_cm3": 5.33, "volume_Å3_per_atom": 53.47, "magnetic_order": "none", "formation_energy_with_spin_orbit_eV_per_atom": -0.535, "band_gap_with_spin_orbit_eV": 0.78, "least_direct_gap_with_spin_orbit_eV": 0.89, "dimensions_of_bonding": 3, "is_polar": false, "nearest_neighbours_Å": {"Zn–Sb": 2.47, "Fr–Sb": 3.87, "Fr–Zn": 3.92}, "neighbours": {"Fr1": "4 Sb (1 at 3.87 and 3 at 4.00 Å) and 7 Fr (3 at 4.54, 3 at 4.64 and 1 at 4.90 Å)", "Fr2": "3 Zn at 3.92 Å, 3 Sb at 4.01 Å and 7 Fr (3 at 4.36, 3 at 4.64 and 1 at 4.90 Å)", "Zn": "2 Sb at 2.47 Å (180° apart) and 6 Fr at 3.92 Å", "Sb": "1 Zn at 2.47 Å and 7 Fr (1 at 3.87, 3 at 4.00 and 3 at 4.01 Å)"}, "lowest_mixture_of_other_formulas": [{"formula": "Fr3Sb", "space_group": "Fm-3m", "share_of_atoms": 0.571, "formation_energy_eV_per_atom": -0.488, "structure_is_by_analogy": true}, {"formula": "FrZnSb", "space_group": "P6_3/mmc", "share_of_atoms": 0.429, "formation_energy_eV_per_atom": -0.455, "structure_is_by_analogy": true}], "energy_above_that_mixture_meV_per_atom": -53}, "notes_on_the_results": {"notes": ["DFT reaches this structure both by itself and after a learned potential has taken the relaxation's first steps. No distortion of lower symmetry was looked for, except any that an order of spins or orbitals brings, so the crystal may be unstable against one.", "The formation energy is relative to bcc Fr (a calculated form, as the solid has never been made), hcp Zn and rhombohedral Sb.", "The relaxed crystal is itself among the listed phases, one built by analogy with a form of Cs₄ZnSb₂.", "No moments survive from a start with parallel spins.", "The band gap is indirect, from the zone-boundary point k = (0.5, 0, 0.5) to Γ. The least direct gap lies at Γ. Here k is in the reciprocal axes of the conventional cell."]}, "run_times": {"relaxation_and_ground_state": ["The learned potential PET-MAD, first guess at the structure, which DFT may not use (7 atoms): 16 s on 4 vCPUs (Intel Xeon).", "r²SCAN+rVV10 single point, 5 runs (7 atoms): from 40 s (32 k-points) to 74 s (36 k-points, spin-polarised) on 4 vCPUs (Intel Xeon), summing to 5.0 min.", "r²SCAN+rVV10 relaxation, 2 runs (7 atoms): 3.5 min (36 k-points, 6 steps) and 4.3 min (49 k-points, 8 steps) on 4 vCPUs (Intel Xeon).", "r²SCAN+rVV10 relaxation (7 atoms, 108 k-points, 2 steps): 30 s on 16 vCPUs (Intel Xeon).", "r²SCAN+rVV10 single point with band energies (7 atoms, 64 k-points, bands at 51 k-points): 26 s on 16 vCPUs (Intel Xeon).", "r²SCAN+rVV10 single point with band energies, 2 runs (7 atoms, 64 k-points): 61 s (bands at 11 k-points) and 62 s (bands at 19 k-points) on 4 vCPUs (Intel Xeon).", "r²SCAN+rVV10+SOC single point with band energies (7 atoms, 32 k-points, bands at 10 k-points): 99 s on 16 vCPUs (Intel Xeon).", "Together these used 1.7 vCPU-hours."]}}